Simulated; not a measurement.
{"series": "The ideal strength of D0₂₂ crystals in tension along [0 0 1]", "what_changes": "the crystal", "about": "These values are gathered from the members' own records, and the series may have further members that aren't given here. A pair of members is compared in the methods that have both. The methods disagree on it if two put it in opposite orders, each by more than any stated margin, and it's otherwise too close to tell if one is within that margin. Signs are counted likewise. A percentage is null where the mean size is within the margin. Agreement between methods doesn't show that they're right.", "quantities": [{"quantity": "the peak stress, in GPa", "methods_and_checks": ["The ideal strength is the first peak of the true stress against the engineering strain, along a path that keeps the cell's periodicity and the symmetry that the load leaves. It is an upper bound for a crystal with no defects, and real ones usually fail far below it. Each functional followed its own path in VASP 6.6.1 (a patched build). On the cases calculated so far, the main method missed its check against published measurements, most of them taken from abstracts or at second hand: the limit in tension should be at least the strength of the best whiskers, nanowires and sheets, and was 2.4 times that at the median of 31 axes. But it was over 10% below in 5, mostly fcc metals along [1 1 0], whose measurements are themselves doubtful. Over all, the order was right in 84% of the pairs whose measurements differ by over 30%."], "members": [{"member": "D0₂₂ TiAl3", "note": "In r²SCAN the path becomes unstable at about 20.2% strain and 26.2 GPa, which is 95% of its highest stress, by a soft phonon at q = (0.5, 0.5, 0). Beyond that the crystal would leave this path. It may fail there, or turn into a less symmetric form that carries more, which wasn't followed.", "r2SCAN": 27.6, "PBEsol": 26.7, "RPBE": 23.6}, {"member": "D0₂₂ VAl3", "note": "In r²SCAN the path becomes unstable at about 17.3% strain and 29.9 GPa, which is 91% of its highest stress, by a long elastic wave that runs along about (0.7, -0.7, 0) in x, y and z and moves the atoms along (0.7, 0.7, 0). Beyond that the crystal would leave this path. It may fail there, or turn into a less symmetric form that carries more, which wasn't followed. At the highest stress, r²SCAN has a state with moments of up to 0.77 μB that is 5.8 meV an atom lower. On the same structure its stress is about 30.9 GPa, against 32.9 without spin.", "r2SCAN": 32.9, "PBEsol": 31.0, "RPBE": 27.6}, {"member": "D0₂₂ NbAl3", "note": "In r²SCAN the path becomes unstable at about 16.3% strain and 29.5 GPa, which is 90% of its highest stress, by a soft phonon at q = (0.5, 0.5, 0). Beyond that the crystal would leave this path. It may fail there, or turn into a less symmetric form that carries more, which wasn't followed.", "r2SCAN": 32.7, "PBEsol": 31.5, "RPBE": 28.2}, {"member": "D0₂₂ TaAl3", "note": "In r²SCAN the path becomes unstable at about 15.4% strain and 29.4 GPa, which is 88% of its highest stress, by a soft phonon at q = (0.5, 0.5, 0). Beyond that the crystal would leave this path. It may fail there, or turn into a less symmetric form that carries more, which wasn't followed.", "r2SCAN": 33.3, "PBEsol": 31.6, "RPBE": 28.2}], "agreement": {"margin": 0.2, "all methods": {"on_each_member's_sign": {"agree": 4, "disagree": 0}, "on_each_pair's_order": {"agree": 4, "disagree": 0, "too_close_to_tell": 2}}, "PBEsol against r2SCAN": {"on_each_member's_sign": {"agree": 4, "disagree": 0}, "on_each_pair's_order": {"agree": 4, "disagree": 0, "too_close_to_tell": 2}, "mean_difference": -1.42, "mean_absolute_difference_as_percent_of_the_mean_size": 4.5, "mean_absolute_difference_in_changes_between_members_as_percent_of_their_mean_size": 20.2}, "RPBE against r2SCAN": {"on_each_member's_sign": {"agree": 4, "disagree": 0}, "on_each_pair's_order": {"agree": 4, "disagree": 0, "too_close_to_tell": 2}, "mean_difference": -4.72, "mean_absolute_difference_as_percent_of_the_mean_size": 14.9, "mean_absolute_difference_in_changes_between_members_as_percent_of_their_mean_size": 26.0}}}, {"quantity": "the strain at the peak, in per cent", "methods_and_checks": ["The ideal strength is the first peak of the true stress against the engineering strain, along a path that keeps the cell's periodicity and the symmetry that the load leaves. It is an upper bound for a crystal with no defects, and real ones usually fail far below it. Each functional followed its own path in VASP 6.6.1 (a patched build). On the cases calculated so far, the main method missed its check against published measurements, most of them taken from abstracts or at second hand: the limit in tension should be at least the strength of the best whiskers, nanowires and sheets, and was 2.4 times that at the median of 31 axes. But it was over 10% below in 5, mostly fcc metals along [1 1 0], whose measurements are themselves doubtful. Over all, the order was right in 84% of the pairs whose measurements differ by over 30%."], "members": [{"member": "D0₂₂ TiAl3", "note": "In r²SCAN the path becomes unstable at about 20.2% strain and 26.2 GPa, which is 95% of its highest stress, by a soft phonon at q = (0.5, 0.5, 0). Beyond that the crystal would leave this path. It may fail there, or turn into a less symmetric form that carries more, which wasn't followed.", "r2SCAN": 27.5, "PBEsol": 27.5, "RPBE": 27.5}, {"member": "D0₂₂ VAl3", "note": "In r²SCAN the path becomes unstable at about 17.3% strain and 29.9 GPa, which is 91% of its highest stress, by a long elastic wave that runs along about (0.7, -0.7, 0) in x, y and z and moves the atoms along (0.7, 0.7, 0). Beyond that the crystal would leave this path. It may fail there, or turn into a less symmetric form that carries more, which wasn't followed. At the highest stress, r²SCAN has a state with moments of up to 0.77 μB that is 5.8 meV an atom lower. On the same structure its stress is about 30.9 GPa, against 32.9 without spin.", "r2SCAN": 25.0, "PBEsol": 25.0, "RPBE": 25.0}, {"member": "D0₂₂ NbAl3", "note": "In r²SCAN the path becomes unstable at about 16.3% strain and 29.5 GPa, which is 90% of its highest stress, by a soft phonon at q = (0.5, 0.5, 0). Beyond that the crystal would leave this path. It may fail there, or turn into a less symmetric form that carries more, which wasn't followed.", "r2SCAN": 25.0, "PBEsol": 25.0, "RPBE": 25.0}, {"member": "D0₂₂ TaAl3", "note": "In r²SCAN the path becomes unstable at about 15.4% strain and 29.4 GPa, which is 88% of its highest stress, by a soft phonon at q = (0.5, 0.5, 0). Beyond that the crystal would leave this path. It may fail there, or turn into a less symmetric form that carries more, which wasn't followed.", "r2SCAN": 25.0, "PBEsol": 25.0, "RPBE": 25.0}], "agreement": {"margin": 2.0, "all methods": {"on_each_member's_sign": {"agree": 4, "disagree": 0}, "on_each_pair's_order": {"agree": 3, "disagree": 0, "too_close_to_tell": 3}}, "PBEsol against r2SCAN": {"on_each_member's_sign": {"agree": 4, "disagree": 0}, "on_each_pair's_order": {"agree": 3, "disagree": 0, "too_close_to_tell": 3}, "mean_difference": 0.0, "mean_absolute_difference_as_percent_of_the_mean_size": 0.0, "mean_absolute_difference_in_changes_between_members_as_percent_of_their_mean_size": null}, "RPBE against r2SCAN": {"on_each_member's_sign": {"agree": 4, "disagree": 0}, "on_each_pair's_order": {"agree": 3, "disagree": 0, "too_close_to_tell": 3}, "mean_difference": 0.0, "mean_absolute_difference_as_percent_of_the_mean_size": 0.0, "mean_absolute_difference_in_changes_between_members_as_percent_of_their_mean_size": null}}}]}